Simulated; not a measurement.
{"material": "R3m GeTe(11-20) on Fm-3m KBr(100)", "family": "junctions of semiconductors and insulators", "design": {"substrate": "KBr", "film": "GeTe", "fit": 1}, "method": "One abrupt interface between two stoichiometric slabs in vacuum, at 0 K, with the film strained to the substrate. The bulk runs that line the slabs up are on that build too, but HSE06's edges are from an earlier one, and keep the places that they have there against the middle of r²SCAN+rVV10's gap. Indices are on the axes of each space group's standard setting. Each crystal was relaxed beforehand in r²SCAN+rVV10 in VASP. The learned potential PET-MAD ranked its faces and endings, and with D3 chose the arrangement, and but for magnetic metals and some other magnets set the film's thinning and inner displacements and each slab's far face, which DFT at first holds as they are. On earlier builds of our DFT code (PAW, 480 eV, dipole correction), r²SCAN+rVV10 first relaxed up to 6 Å on each side of the interface, and the same atoms of each slab alone, for up to three pairs of endings. The reported pair is the one that then had the highest work of separation less the cost of its two cuts, which is the potential's less what the bare slabs gain in DFT. Our DFT code's own optimiser moved every atom of the film, in the joined cell and alone, and the substrate's outer layers in the joined cell. The bare substrate stayed as it was. In the joined cell and the film alone the film also started from the evenly strained crystal's heights, and the lower result counts. Band edges are those of the unstrained bulk crystals in HSE06, plus any spin–orbit shift, lined up by the atoms' potentials in each slab's middle, and followed to the interface along any field there. The spin–orbit shifts of GeTe are HSE06's own, on that build. They're how far the whole zone's edges move, against the mean potential, when the coupling is turned on. The spin–orbit shifts of KBr are from r²SCAN in VASP.", "check_against_measurements": {"summary": "The valence offsets were compared with published measurements on 103 pairs, whatever face was measured, and the conduction offsets on 40, many of them derived from measured gaps. They were 0.91 and 0.93 eV off (root mean square). Half of the valence offsets were within 0.38 eV, but 19 missed by over 1 eV, and the worst by 3.9 eV. Sorted afterwards, those with a face that is said to be made neutral by a partly filled plane, or with a warning of a field, did no better than predicting no change, and those with a gap of over 6 eV were about 1.2 eV off. The work and the dipole are unchecked. About a fifth of the library was added after this comparison: most of its magnets, ordered alloys and semimetals, every crystal of over 24 atoms, and those with Pr, Nd or a noble gas.", "properties": {"valence offset": {"bar": "missed, with a mean error in a change of 0.92 eV, against a bar of 0.35 and 1.76 for predicting no change", "least_change_taken_as_resolved": "0.95 eV"}, "conduction offset": {"bar": "missed, with a mean error in a change of 0.70 eV, against a bar of 0.35 and 1.42 for predicting no change", "least_change_taken_as_resolved": "0.95 eV"}}}, "known_limit": "Our DFT code often warns that a k-mesh, which is shifted off Γ, lacks the crystal's symmetry. For 107 bulk crystals with that warning, the HSE06 gaps were within 0.1 eV of VASP's. Its effect on the slabs is untested.", "warnings": ["Nothing tests how far the two crystals would react in time, or whether this interface could be grown. Other faces, endings or oxygen contents can give very different values."], "caution": "Some of these results are doubtful; see the notes after them.", "substrate": {"formula": "KBr", "space_group": "Fm-3m", "lattice_lengths_A": [6.545, 6.545, 6.545], "face": "(100)", "cells_in_the_ending": 1, "outer_planes_before_relaxing": "KBr, KBr at 3.3 Å", "on_the_relaxed_bare_face": "each element's outermost atom lies at a depth of 0.0 Å for Br and 0.0 Å for K", "hse06_gap_eV": 5.52, "r2scan_rvv10_gap_without_spin_orbit_coupling_eV": 5.05, "spin_orbit_coupling_included": true, "bare_ionisation_energy_eV": 6.47, "bare_electron_affinity_eV": 0.96}, "film": {"formula": "GeTe", "space_group": "R3m", "lattice_lengths_A": [4.177, 4.177, 10.751], "face": "(11-20)", "cells_in_the_ending": 1, "outer_planes_before_relaxing": "GeTe, GeTe at 2.1 Å", "on_the_relaxed_bare_face": "each element's outermost atom lies at a depth of 0.0 Å for Te and 0.2 Å for Ge", "note": "The lattice lengths are the unstrained crystal's, and the bare levels the strained film's.", "hse06_gap_eV": 0.6, "r2scan_rvv10_gap_without_spin_orbit_coupling_eV": 0.53, "spin_orbit_coupling_included": true, "bare_ionisation_energy_eV": 4.61, "bare_electron_affinity_eV": 4.01}, "fit": "5 cells of GeTe(11-20) on 6 of KBr(100), with [4-40-1] along [01-3], in 128.5 Å² and 182 atoms; the film is strained by +4.1% and −4.8% in the plane, and started at +1.2% along its normal", "values": {"valence_offset_eV": 2.25, "conduction_offset_eV": -2.67, "work_of_separation_J_per_m2": 0.21, "shortest_distance_across_A": 3.46, "interface_dipole_eV": 0.39, "alignment": "straddling (type I), with the lower conduction edge in GeTe and the higher valence edge in GeTe"}, "standard_errors": {}, "definitions": {"valence_offset_eV": "The film's valence edge less the substrate's.", "conduction_offset_eV": "The film's conduction edge less the substrate's.", "work_of_separation_J_per_m2": "The energy to part the interface into two relaxed slabs, with the film still strained.", "shortest_distance_across_A": "The shortest distance between an atom of the substrate and one of the film.", "interface_dipole_eV": "How far joining raises the film's levels against the substrate's, from where a common vacuum level puts them."}, "search": ["the learned potential PET-MAD, with D3's dispersion, relaxed 32 placings, and has a work of separation of 0.23 J/m² for this one", "KBr ends, before relaxing and in one cell of its face, in KBr, KBr at 3.3 Å", "GeTe ends, before relaxing and in one cell of its face, in GeTe, GeTe at 2.1 Å"], "other_endings": [], "bonding": "shortest distance across 3.46 Å (Ge–Br, the film's atom first); contacts within 1.17 times their covalent radii and 0.7 Å of both atoms' shortest: Te–K 3.1 per nm² at 3.55–3.98 Å, Ge–K 0.8 per nm² at 3.73 Å", "structure": {"cell_A": [[4.628, 9.256, 0.0], [-9.256, 9.256, 0.0], [0.0, 0.0, 56.0]], "symbols": "K Br K Br K Br K Br K Br K Br K Br K Br K Br K Br K Br K Br K Br K Br K Br K Br K Br K Br K Br K Br K Br K Br K Br K Br K Br K Br K Br K Br K Br K Br K Br K Br K Br K Br K Br K Br Ge Te Ge Te Ge Te Ge Te Ge Te Ge Te Ge Te Ge Te Ge Te Ge Te Ge Te Ge Te Ge Te Ge Te Ge Te Ge Te Ge Te Ge Te Ge Te Ge Te Ge Te Ge Te Ge Te Ge Te Ge Te Ge Te Ge Te Ge Te Ge Te Ge Te Ge Te Ge Te Ge Te Ge Te Ge Te Ge Te Ge Te Ge Te Ge Te Ge Te Ge Te Ge Te Ge Te Ge Te Ge Te Ge Te Ge Te Ge Te Ge Te Ge Te Ge Te Ge Te Ge Te Ge Te Ge Te", "substrate_atoms": 72, "positions_from_the_learned_potential_A": [[-2.31, 6.94, 7.46], [-4.63, 9.25, 7.44], [-4.62, 4.64, 10.71], [-2.32, 6.94, 10.72], [-2.31, 6.94, 13.99], [-0.0, 4.63, 13.99], [-0.0, 13.88, 17.26], [-2.31, 6.94, 17.26], [-2.33, 6.94, 20.61], [-4.65, 9.26, 20.5], [0.03, 13.79, 23.89], [-2.36, 6.98, 23.98], [-2.31, 11.57, 7.46], [-4.63, 13.88, 7.44], [-4.62, 9.26, 10.71], [-2.32, 11.57, 10.72], [-2.31, 11.57, 13.99], [-0.0, 9.26, 13.99], [-4.63, 9.26, 17.26], [-2.31, 11.57, 17.26], [-2.33, 11.6, 20.48], [-4.66, 13.9, 20.53], [-4.65, 9.3, 23.73], [-2.41, 11.64, 23.63], [-6.94, 6.94, 7.46], [-4.63, 18.51, 7.44], [-4.62, 13.89, 10.71], [-2.32, 16.2, 10.72], [-2.31, 16.2, 13.99], [-0.0, 13.88, 13.99], [-4.63, 13.88, 17.26], [-2.31, 16.2, 17.26], [-2.31, 16.16, 20.56], [-9.23, 9.24, 20.55], [-4.68, 13.96, 23.8], [-6.85, 6.88, 23.8], [-6.94, 11.57, 7.46], [-0.0, 4.63, 7.44], [-9.24, 9.26, 10.71], [-6.95, 11.57, 10.72], [-6.94, 11.57, 13.99], [-4.63, 9.26, 13.99], [0.0, 0.0, 17.26], [-6.94, 11.57, 17.26], [-6.96, 11.58, 20.59], [-0.02, 4.64, 20.55], [-4.59, 18.43, 23.86], [-7.0, 11.61, 23.92], [2.32, 6.94, 7.46], [-0.0, 9.25, 7.44], [0.01, 4.64, 10.71], [2.31, 6.94, 10.72], [2.31, 6.94, 13.99], [-4.63, 13.88, 13.99], [-0.0, 4.63, 17.26], [2.31, 6.94, 17.26], [2.3, 6.96, 20.52], [-0.04, 9.26, 20.5], [-0.06, 4.65, 23.86], [2.27, 7.0, 23.73], [-2.31, 2.31, 7.46], [-0.0, 13.88, 7.44], [0.01, 9.26, 10.71], [2.31, 11.57, 10.72], [2.31, 11.57, 13.99], [4.63, 9.26, 13.99], [-0.0, 9.26, 17.26], [2.31, 11.57, 17.26], [2.32, 11.54, 20.51], [-4.61, 4.62, 20.56], [-0.07, 9.3, 23.74], [2.34, 11.46, 23.7], [3.58, 10.15, 48.39], [-4.13, 16.31, 48.56], [-7.03, 8.22, 46.65], [-8.31, 10.8, 46.56], [3.53, 10.25, 44.09], [-4.16, 16.37, 44.16], [-7.08, 8.34, 42.04], [-8.35, 10.86, 42.18], [3.57, 10.19, 39.93], [-4.18, 16.42, 40.06], [-7.08, 8.34, 37.81], [-8.35, 10.86, 37.95], [3.57, 10.19, 35.7], [-4.18, 16.42, 35.84], [-7.08, 8.34, 33.59], [-8.35, 10.86, 33.73], [3.52, 10.32, 31.66], [-4.2, 16.45, 31.61], [-7.12, 8.35, 29.07], [0.84, 1.68, 29.25], [3.46, 10.35, 27.38], [-4.24, 16.45, 27.19], [-3.83, 6.45, 48.39], [-2.28, 3.35, 48.56], [-0.55, 4.52, 46.65], [-1.83, 7.09, 46.56], [-3.88, 6.55, 44.09], [-2.31, 3.41, 44.16], [-0.6, 4.64, 42.04], [-1.87, 7.16, 42.18], [-3.84, 6.49, 39.93], [-2.33, 3.46, 40.06], [-0.6, 4.64, 37.81], [-1.87, 7.16, 37.95], [-3.84, 6.49, 35.7], [-2.33, 3.46, 35.84], [-0.6, 4.64, 33.59], [-1.87, 7.16, 33.73], [-3.91, 6.61, 31.67], [-2.34, 3.5, 31.64], [-0.62, 4.65, 29.11], [-1.92, 7.24, 29.26], [-3.92, 6.63, 27.38], [-2.37, 3.55, 27.24], [-6.6, 12.0, 48.39], [-5.06, 8.91, 48.56], [-3.32, 10.07, 46.65], [-4.61, 12.65, 46.56], [-6.65, 12.1, 44.09], [-5.09, 8.97, 44.16], [-3.37, 10.19, 42.04], [-4.65, 12.71, 42.18], [-6.61, 12.04, 39.93], [-5.11, 9.01, 40.06], [-3.37, 10.19, 37.81], [-4.65, 12.71, 37.95], [-6.61, 12.04, 35.7], [-5.11, 9.01, 35.84], [-3.37, 10.19, 33.59], [-4.65, 12.71, 33.73], [-6.67, 12.17, 31.67], [-5.12, 9.05, 31.61], [-3.38, 10.23, 29.09], [-4.67, 12.81, 29.28], [-6.68, 12.15, 27.38], [-5.13, 9.08, 27.23], [-0.12, 8.3, 48.39], [1.42, 5.2, 48.56], [3.16, 6.37, 46.65], [1.87, 8.95, 46.56], [-0.17, 8.4, 44.09], [1.39, 5.27, 44.16], [3.11, 6.49, 42.04], [1.83, 9.01, 42.18], [-0.13, 8.34, 39.93], [1.37, 5.31, 40.06], [3.11, 6.49, 37.81], [1.83, 9.01, 37.95], [-0.13, 8.34, 35.7], [1.37, 5.31, 35.84], [3.11, 6.49, 33.59], [1.83, 9.01, 33.73], [-0.19, 8.46, 31.67], [1.36, 5.34, 31.63], [3.09, 6.51, 29.07], [1.81, 9.1, 29.27], [-0.19, 8.45, 27.42], [1.33, 5.33, 27.21], [-2.9, 13.85, 48.39], [-1.35, 10.76, 48.56], [0.38, 11.92, 46.65], [-0.91, 14.5, 46.56], [-2.95, 13.95, 44.09], [-1.39, 10.82, 44.16], [0.33, 12.04, 42.04], [-0.94, 14.56, 42.18], [-2.91, 13.89, 39.93], [-1.41, 10.86, 40.06], [0.33, 12.04, 37.81], [-0.94, 14.56, 37.95], [-2.91, 13.89, 35.7], [-1.41, 10.86, 35.84], [0.33, 12.04, 33.59], [-0.94, 14.56, 33.73], [-2.98, 14.01, 31.62], [-1.42, 10.89, 31.63], [0.31, 12.07, 29.12], [-1.0, 14.66, 29.28], [-2.97, 14.01, 27.4], [-1.39, 10.92, 27.23]], "relaxed_positions_A": [[-2.31, 6.94, 7.46], [-4.63, 9.25, 7.44], [-4.62, 4.64, 10.71], [-2.32, 6.94, 10.72], [-2.31, 6.94, 13.99], [-0.0, 4.63, 13.99], [-0.0, 13.88, 17.26], [-2.31, 6.94, 17.26], [-2.32, 6.96, 20.59], [-4.63, 9.27, 20.5], [0.07, 13.81, 23.85], [-2.31, 7.0, 24.05], [-2.31, 11.57, 7.46], [-4.63, 13.88, 7.44], [-4.62, 9.26, 10.71], [-2.32, 11.57, 10.72], [-2.31, 11.57, 13.99], [0.0, 9.26, 13.99], [-4.63, 9.26, 17.26], [-2.31, 11.57, 17.26], [-2.31, 11.61, 20.48], [-4.65, 13.91, 20.53], [-4.61, 9.32, 23.7], [-2.38, 11.67, 23.65], [-6.94, 6.94, 7.46], [-4.63, 18.51, 7.44], [-4.62, 13.89, 10.71], [-2.32, 16.2, 10.72], [-2.31, 16.2, 13.99], [-0.0, 13.88, 13.99], [-4.63, 13.88, 17.26], [-2.31, 16.2, 17.26], [-2.29, 16.18, 20.54], [-9.21, 9.25, 20.54], [-4.65, 13.98, 23.79], [-6.81, 6.9, 23.81], [-6.94, 11.57, 7.46], [-0.0, 4.63, 7.44], [-9.24, 9.26, 10.71], [-6.95, 11.57, 10.72], [-6.94, 11.57, 13.99], [-4.63, 9.26, 13.99], [0.0, 0.0, 17.26], [-6.94, 11.57, 17.26], [-6.95, 11.59, 20.57], [-0.01, 4.65, 20.55], [-4.56, 18.44, 23.83], [-6.97, 11.61, 23.92], [2.32, 6.94, 7.46], [-0.0, 9.25, 7.44], [0.01, 4.64, 10.71], [2.31, 6.94, 10.72], [2.31, 6.94, 13.99], [-4.63, 13.88, 13.99], [-0.0, 4.63, 17.26], [2.31, 6.94, 17.26], [2.31, 6.98, 20.53], [-0.03, 9.27, 20.51], [-0.03, 4.66, 23.81], [2.29, 7.02, 23.77], [-2.31, 2.31, 7.46], [-0.0, 13.88, 7.44], [0.01, 9.26, 10.71], [2.31, 11.57, 10.72], [2.31, 11.57, 13.99], [4.63, 9.26, 13.99], [0.0, 9.26, 17.26], [2.31, 11.57, 17.26], [2.34, 11.55, 20.49], [-4.58, 4.63, 20.55], [-0.04, 9.32, 23.75], [2.37, 11.48, 23.68], [3.54, 10.2, 48.31], [-4.16, 16.34, 48.52], [-7.05, 8.24, 46.66], [-8.35, 10.81, 46.47], [3.53, 10.24, 44.03], [-4.17, 16.37, 44.18], [-7.08, 8.31, 42.22], [-8.35, 10.85, 42.12], [3.53, 10.26, 39.88], [-4.17, 16.37, 39.94], [-7.08, 8.31, 37.83], [-8.35, 10.85, 37.83], [3.52, 10.27, 35.77], [-4.17, 16.38, 35.73], [-7.09, 8.32, 33.46], [-8.36, 10.86, 33.55], [3.53, 10.25, 31.62], [-4.18, 16.38, 31.49], [-7.11, 8.27, 29.04], [0.86, 1.57, 29.18], [3.48, 10.27, 27.32], [-4.2, 16.35, 27.17], [-3.86, 6.49, 48.31], [-2.3, 3.38, 48.52], [-0.57, 4.54, 46.66], [-1.87, 7.11, 46.47], [-3.88, 6.54, 44.04], [-2.32, 3.41, 44.18], [-0.6, 4.6, 42.22], [-1.88, 7.14, 42.12], [-3.88, 6.56, 39.88], [-2.32, 3.41, 39.94], [-0.6, 4.61, 37.84], [-1.88, 7.15, 37.83], [-3.88, 6.56, 35.76], [-2.32, 3.41, 35.74], [-0.6, 4.61, 33.46], [-1.88, 7.15, 33.54], [-3.88, 6.55, 31.61], [-2.32, 3.42, 31.51], [-0.6, 4.58, 29.06], [-1.9, 7.14, 29.15], [-3.9, 6.54, 27.3], [-2.34, 3.45, 27.22], [-6.65, 12.05, 48.31], [-5.08, 8.93, 48.52], [-3.35, 10.1, 46.66], [-4.64, 12.67, 46.47], [-6.66, 12.09, 44.04], [-5.1, 8.96, 44.18], [-3.38, 10.16, 42.22], [-4.65, 12.7, 42.12], [-6.65, 12.12, 39.88], [-5.1, 8.96, 39.94], [-3.38, 10.16, 37.84], [-4.65, 12.71, 37.83], [-6.65, 12.12, 35.77], [-5.1, 8.97, 35.73], [-3.39, 10.17, 33.46], [-4.66, 12.71, 33.55], [-6.66, 12.1, 31.62], [-5.1, 8.97, 31.49], [-3.36, 10.14, 29.05], [-4.64, 12.71, 29.2], [-6.66, 12.05, 27.34], [-5.11, 8.98, 27.2], [-0.16, 8.35, 48.31], [1.4, 5.23, 48.52], [3.13, 6.4, 46.66], [1.84, 8.96, 46.47], [-0.18, 8.39, 44.04], [1.38, 5.26, 44.18], [3.1, 6.46, 42.22], [1.83, 9.0, 42.11], [-0.18, 8.41, 39.88], [1.38, 5.26, 39.94], [3.1, 6.46, 37.84], [1.83, 9.0, 37.84], [-0.18, 8.41, 35.77], [1.38, 5.26, 35.74], [3.09, 6.46, 33.46], [1.82, 9.0, 33.55], [-0.18, 8.4, 31.62], [1.38, 5.27, 31.51], [3.11, 6.43, 29.03], [1.83, 9.0, 29.18], [-0.17, 8.36, 27.35], [1.37, 5.23, 27.18], [-2.94, 13.9, 48.31], [-1.38, 10.78, 48.52], [0.35, 11.95, 46.66], [-0.94, 14.52, 46.48], [-2.95, 13.94, 44.04], [-1.39, 10.81, 44.18], [0.33, 12.01, 42.22], [-0.95, 14.55, 42.12], [-2.95, 13.96, 39.88], [-1.4, 10.82, 39.94], [0.32, 12.02, 37.84], [-0.95, 14.56, 37.83], [-2.95, 13.97, 35.76], [-1.39, 10.82, 35.74], [0.32, 12.02, 33.47], [-0.95, 14.56, 33.55], [-2.96, 13.95, 31.6], [-1.4, 10.83, 31.51], [0.33, 11.99, 29.07], [-0.97, 14.55, 29.19], [-2.95, 13.92, 27.34], [-1.37, 10.8, 27.2]], "largest_force_eV_per_A": 0.029}, "notes_on_the_results": {"warnings": ["The film is thin, and has vacuum above it, so one under an electrode could keep more polarisation. Where the cell is wide enough, it may have lost its field by splitting into columns that are polarised in opposite directions, in a pattern that depends on the cell and can differ between the joined cell and the film alone. The comparison with measurements had nearly rigid films, and doesn't test a freed one.", "The comparison with measurements had no search of the whole zone, and took every spin–orbit shift from r²SCAN, so it doesn't test how the edges of GeTe are found here."]}, "run_times": ["structure search with the learned potential PET-MAD and D3 (182 atoms): 215 s on 16 vCPUs (AMD EPYC).", "r²SCAN+rVV10 potentials and edges of a bulk crystal in our DFT code, 2 runs (2 atoms): 4 to 11 s each on 16 vCPUs (AMD EPYC).", "HSE06 band edges of a bulk crystal in our DFT code, 2 runs (2 atoms): 11 to 13 s each on 16 vCPUs (AMD EPYC, Intel Xeon).", "r²SCAN+rVV10 relaxation of a slab in our DFT code, 3 runs (72 to 182 atoms): 69 to 1,334 s each on 16 vCPUs (Intel Xeon).", "r²SCAN+rVV10 single point of a slab in our DFT code, 3 runs (72 to 182 atoms): 72 to 504 s each on 16 vCPUs (Intel Xeon).", "r²SCAN+rVV10 single point of a slab in our DFT code, 3 runs (182 atoms): 128 to 378 s each on 16 vCPUs (Intel Xeon).", "r²SCAN+rVV10 single point of a slab in our DFT code, 4 runs (72 to 110 atoms): 64 to 173 s each on 8 vCPUs (Intel Xeon).", "potentials and band edges of a bulk crystal in our DFT code, in r²SCAN+rVV10, 2 runs (2 atoms): 3 to 4 s each on 16 vCPUs (AMD EPYC).", "r²SCAN+rVV10 relaxation of a slab in our DFT code, by its own optimiser, 4 runs (110 to 182 atoms): 50 to 178 s each on 32 vCPUs (AMD EPYC).", "HSE06 band edges of KBr, at listed points and over the zone, in our DFT code (2 atoms): 7 s on 16 vCPUs (AMD EPYC).", "HSE06 band edges of GeTe, at listed points and over the zone, in our DFT code (2 atoms): 11 s on 16 vCPUs (AMD EPYC).", "HSE06 band edges of GeTe over the zone, without and with spin–orbit coupling, each started from r²SCAN, in our DFT code (2 atoms): 110 s on 16 vCPUs (Intel Xeon)."]}